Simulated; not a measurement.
{"film": "amorphous In–Si–Zn oxide (In:Si:Zn = 3:1:2)", "defect": "an oxygen vacancy", "series": "Oxygen vacancies in amorphous In–Si–Zn oxide (In:Si:Zn = 3:1:2), from site to site", "method": "Plane-wave PAW DFT in our DFT code, at the one k-point (¼, ¼, ¼) and at the film's own fixed lattice. r²SCAN found the structures, with the middle of a smooth cutoff at 330 eV in the searches and then at 540 eV. HSE06, DD-PBE0 and HISS are single points at those structures, at 510 eV. DD-PBE0 has 1/ε∞ = 0.282 of exact exchange, by the film's calculated ε∞, and HISS is a double range-separated hybrid. An even number of electrons was relaxed without spin, and then tested for a lower magnetic state in r²SCAN, but in the hybrids only at saddles with a narrow gap. \"HSE06, relaxed\" is no single point, but has each structure converged again in HSE06. At each charge DFT relaxed starting structures about the site, and for a full shell that stayed there a learned potential proposed more. The lowest form at the site was taken, which needn't be the lowest in the cell. Where hops were searched, it then settled, step by step, into any lower minimum that it reaches with its electrons kept, either over less than 0.2 eV or, if that minimum is no hop away, by a way no higher than its lowest hop. Values are for the settled form unless they say otherwise. A vacancy lies at that O site of the perfect film which is left over when all O are matched to those by the least movement, so it can move while trapped electrons stay on some of the same metals. An ionised one often settles at another site, and its main level then includes that move. Annealing, which wasn't done, would let an ionised one find lower sites and the glass close up further about it, and so raise its levels. Where no other start held two electrons, some moved metals or an O by 1 to 3 Å to make room for them, and how fast such a form arises is unknown. A hop moves an O or H by over 1.5 Å to another site, or changes what an H is bonded to. It keeps any trapped electrons at every minimum and saddle on its way, and in r²SCAN has a barrier back of at least 0.15 eV. Its barrier is r²SCAN's highest saddle over the start, with no zero-point energy or correction for images. Where it has several, those within 0.1 eV of that one were tested too, and some lower ones, as where its prefactor is large. Its rate adds the waiting time over any of them that lengthens the wait by a quarter or more in some method. An untested one may still be the slowest. A rate is along that one way, and counts no time in any minimum but the start. A hop's end may fall further. A single hop may be undone, so these aren't the activation energies of diffusion. Climbing-image nudged elastic bands (NEBs) ran towards the likeliest neighbouring minima. A saddle was sought at each hump, and any that converged was relaxed down both sides, until saddles, or NEBs with no hump, joined the two ends, or a few rounds had run. The lowest hops found are given, with each sort of end in turn. Rates are from harmonic transition-state theory with quantum modes and no thermal expansion, times Skodje and Truhlar's tunnelling factor for a parabolic barrier. A prefactor is one saddle's rate divided by exp(−barrier/kT), so it includes the zero-point energy, which the barrier leaves out. Every method's rate has r²SCAN's prefactor, in which any other mode within 15 cm⁻¹ of zero counts as 15. The modes are the whole cell's, at the lower cutoff. Structures and charges are r²SCAN's. A metal counts as bonded to O and to H within 2.65 and 2.45 Å for In, 2.15 and 1.95 Å for Si and 2.5 and 2.25 Å for Zn. A bond to O is broken or made if it passes that by 0.15 Å on both sides. Coordinates are in Å from the O, the vacant site, the H or the middle of two H.", "film's_making": "The film is modelled by 6 cubic and periodic cells of 145 atoms, with no surface and no hydrogen of their own. They're fully oxidised (In at +3, Si at +4, Zn at +2), so no cation dopes them, and they have no carriers. A learned potential cooled each from a melt, at 30 K/ps from 1,900 to 700 K, at no pressure. Its cations began mixed at random, and cells so small can't show whether they would separate. r²SCAN relaxed the cells to zero pressure, though a cube keeps a shear stress, mostly of 1 to 2 GPa, and aged them: it put a vacancy (neutral, and +2) or a proton at each O, or a hydride beside each metal atom, relaxed, undid that and relaxed again, and kept forms that were over 0.04 eV lower with no O–O or metal–metal bond. A wider search can still find lower ones. A sputtered or ALD film isn't made so, and its structure may differ.", "known_errors": "A random sample of defects was repeated, across some tens of amorphous oxides of In or Sn with various other cations. At the same structures, 55 r²SCAN barriers differed in VASP by 0.04 eV (root mean square; 5% of their mean). Against the RPA at the same structures, 227 barriers differed by 14% of their mean in r²SCAN, 8% in HSE06, 7% in DD-PBE0 and 18% in HISS (root mean squares). On average r²SCAN's were 7% lower, and HISS's 7% higher. The following tests are of the same methods in amorphous In–Ga–Zn oxides, and not in this film. At 34 sites r²SCAN's search was repeated with twice the effort and another seed. Of their 50 lowest barriers, 37 stayed within 0.05 eV. The rest moved by a median of 24%, and three several-fold, mostly as the defect began in another form. At the full cutoff and with opposite finite differences, 12 hops' r²SCAN prefactors moved by 0.08 of a decade (root mean square; 20%), but the harmonic approximation itself wasn't tested. Converged again in cells eight times as large, in r²SCAN at the lower cutoff, 61 barriers moved by 0.10 eV (root mean square; 12% of their mean), and most where the defect rearranges the film widely. Nine more had saddles whose filled level lay over r²SCAN's conduction edge or within 0.3 eV of it, and at least four of those ionised. Even with their electrons kept at the defect, the nine fell by 25% on average (17% in HSE06 at those structures), and two by over 75%. ", "lab_check": "Nothing that this method gives for defects in this film has been checked against measurements. Against six measured amorphous oxides with Sn or Mg, HSE06's gaps were on average 31% too narrow, and HISS's and DD-PBE0's 12 and 15% off (root mean squares). What follows is of the same method in oxides of In, Ga and Zn alone. We found no measured barrier or rate that is known to be this defect's, so these values are unchecked. Models of films' anneals and transistors' drift that were built on like calculations have missed their tests against measurements.", "cell": {"atoms": "In30 Si10 Zn20 O85", "side_Å": 12.33, "film's_density_g/cm³": 5.81}, "site": "cell 2, site 104 (In3Zn), an O that was chosen at random, apart from its cell's others", "charges": [{"charge": "+2", "start": {"vacant_O_site_in_the_perfect_film": {"its_metals_(and_how_many_O_each_has)": "Zn at 2.00 Å (4 O), In at 2.04 Å (4 O), In at 2.21 Å (6 O), In at 2.22 Å (6 O)", "Bader_charge_e": -1.28, "electron's_potential_energy_over_the_mean_at_O_eV": -0.11}}, "search": "11 relaxations at neighbouring places, 22 NEBs and 17 saddles", "hops": [{"hop": "the vacancy moves", "saddles_on_the_way": 3, "film's_change": {"furthest_move": "O by 1.66 Å", "move_over_0.5_Å": "3 O and 1 In", "bonds_broken": "4 In–O", "bonds_made": "3 In–O and 1 Zn–O"}, "saddle": {"its_unstable_mode_moves_most": "O", "moving_O's_metals": "In at 2.05 Å (4 O), In at 2.11 Å (5 O), In at 2.57 Å (6 O)", "atoms_within_3.5_Å_of_the_moving_O_xyz": "O 0.00 0.00 0.00; In 0.04 -1.19 -1.67; In 0.57 0.83 1.86; In -1.91 1.72 -0.07; In -0.13 -2.47 1.06; O -2.75 -0.11 -0.59; O -1.30 1.62 1.96; O 0.77 -1.27 2.50; O 1.98 -1.73 -1.95; O -0.49 -3.13 -0.97; O -0.56 3.23 -0.87; O -1.53 -0.92 -2.94", "imaginary_wavenumber_cm⁻¹": 119}, "end": {"metals_about_the_emptied_site": "In3"}, "end_over_the_start_eV": {"r²SCAN": 0.52, "HSE06": 0.5, "DD-PBE0": 0.5, "HISS": 0.5, "HSE06, relaxed": 0.53}, "barrier_eV": {"r²SCAN": 0.7, "HSE06": 0.67, "DD-PBE0": 0.67, "HISS": 0.69, "HSE06, relaxed": 0.69}, "barrier's_range_across_methods": {"eV": 0.03, "percent_of_their_mean": 4}, "zero-point_change_eV": -0.02, "rates": {"100 °C": {"prefactor_THz": 36.0, "log10_of_the_rate_per_second": {"r²SCAN": 4.1, "HSE06": 4.5, "DD-PBE0": 4.4, "HISS": 4.2, "HSE06, relaxed": 4.2}, "range_in_decades": 0.4}, "250 °C": {"prefactor_THz": 37.0, "log10_of_the_rate_per_second": {"r²SCAN": 6.8, "HSE06": 7.1, "DD-PBE0": 7.1, "HISS": 6.9, "HSE06, relaxed": 6.9}, "range_in_decades": 0.3}, "400 °C": {"prefactor_THz": 37.0, "log10_of_the_rate_per_second": {"r²SCAN": 8.3, "HSE06": 8.5, "DD-PBE0": 8.5, "HISS": 8.4, "HSE06, relaxed": 8.4}, "range_in_decades": 0.2}}}, {"hop": "the vacancy moves", "saddles_on_the_way": 3, "film's_change": {"furthest_move": "O by 2.46 Å", "move_over_0.5_Å": "9 O, 2 Zn and 3 In", "bonds_broken": "3 In–O and 4 Zn–O", "bonds_made": "5 In–O and 4 Zn–O"}, "saddle": {"its_unstable_mode_moves_most": "O", "moving_O's_metals": "Zn at 2.10 Å (4 O), In at 2.17 Å (5 O), In at 2.41 Å (5 O)", "atoms_within_3.5_Å_of_the_moving_O_xyz": "O 0.00 0.00 0.00; Zn 1.55 -1.33 0.46; In -2.02 -0.02 -0.81; In -0.73 1.63 1.62; Zn 1.38 0.46 -2.10; O -1.62 2.06 -0.40; In -1.49 -1.73 1.71; O 0.29 -2.66 1.11; O -1.98 -2.12 -0.38; O 2.77 0.06 1.17; O -0.70 -0.19 2.94; O 0.86 2.29 -2.28; O 3.15 0.13 -1.39", "imaginary_wavenumber_cm⁻¹": 153}, "end": {"metals_about_the_emptied_site": "InZn3"}, "end_over_the_start_eV": {"r²SCAN": -0.11, "HSE06": -0.08, "DD-PBE0": -0.1, "HISS": -0.07}, "barrier_eV": {"r²SCAN": 1.2, "HSE06": 1.34, "DD-PBE0": 1.39, "HISS": 1.56, "HSE06, relaxed": 1.36}, "barrier's_range_across_methods": {"eV": 0.36, "percent_of_their_mean": 26}, "zero-point_change_eV": -0.07, "rates": {"100 °C": {"prefactor_THz": 170.0, "log10_of_the_rate_per_second": {"r²SCAN": -2.0, "HSE06": -3.9, "DD-PBE0": -4.5, "HISS": -6.8, "HSE06, relaxed": -4.1}, "range_in_decades": 4.8}, "250 °C": {"prefactor_THz": 140.0, "log10_of_the_rate_per_second": {"r²SCAN": 2.6, "HSE06": 1.2, "DD-PBE0": 0.8, "HISS": -0.9, "HSE06, relaxed": 1.1}, "range_in_decades": 3.5}, "400 °C": {"prefactor_THz": 130.0, "log10_of_the_rate_per_second": {"r²SCAN": 5.1, "HSE06": 4.0, "DD-PBE0": 3.7, "HISS": 2.4, "HSE06, relaxed": 3.9}, "range_in_decades": 2.7}}, "notes": ["At the end, relaxing in HSE06 led to another structure, with a move of 1.0 Å, so that has no value."]}, {"hop": "the vacancy moves", "saddles_on_the_way": 3, "film's_change": {"furthest_move": "O by 3.42 Å", "move_over_0.5_Å": "7 O, 2 Zn and 1 In", "bonds_broken": "5 In–O and 2 Zn–O", "bonds_made": "4 In–O and 3 Zn–O"}, "saddle": {"its_unstable_mode_moves_most": "O", "moving_O's_metals": "In at 2.04 Å (5 O), In at 2.11 Å (5 O)", "atoms_within_3.5_Å_of_the_moving_O_xyz": "O 0.00 0.00 0.00; In 1.62 -1.23 0.03; In 0.30 0.43 -2.04; O -1.57 1.45 -1.71; O 0.93 -1.61 -2.06; O 2.56 0.36 1.14; In 1.77 2.31 0.60; O 0.73 -2.68 1.22; In -1.39 -2.25 1.53; O -2.59 0.86 1.55; In -3.02 0.84 -0.43; O 1.19 2.38 -1.76; O -0.08 3.14 0.80; Zn -0.46 -2.83 -1.76", "imaginary_wavenumber_cm⁻¹": 126}, "end": {"metals_about_the_emptied_site": "In3Zn"}, "end_over_the_start_eV": {"r²SCAN": -0.04, "HSE06": -0.1, "DD-PBE0": -0.12, "HISS": -0.14, "HSE06, relaxed": -0.1}, "barrier_eV": {"r²SCAN": 1.36, "HSE06": 1.36, "DD-PBE0": 1.38, "HISS": 1.45, "HSE06, relaxed": 1.38}, "barrier's_range_across_methods": {"eV": 0.08, "percent_of_their_mean": 6}, "zero-point_change_eV": -0.01, "rates": {"100 °C": {"prefactor_THz": 51.0, "log10_of_the_rate_per_second": {"r²SCAN": -4.7, "HSE06": -4.7, "DD-PBE0": -4.9, "HISS": -5.9, "HSE06, relaxed": -4.9}, "range_in_decades": 1.1}, "250 °C": {"prefactor_THz": 58.0, "log10_of_the_rate_per_second": {"r²SCAN": 0.6, "HSE06": 0.6, "DD-PBE0": 0.5, "HISS": -0.2, "HSE06, relaxed": 0.5}, "range_in_decades": 0.8}, "400 °C": {"prefactor_THz": 61.0, "log10_of_the_rate_per_second": {"r²SCAN": 3.6, "HSE06": 3.6, "DD-PBE0": 3.5, "HISS": 2.9, "HSE06, relaxed": 3.5}, "range_in_decades": 0.6}}}]}, {"charge": "0", "start": {"vacant_O_site_in_the_perfect_film": {"its_metals_(and_how_many_O_each_has)": "Zn at 2.00 Å (4 O), In at 2.04 Å (4 O), In at 2.21 Å (6 O), In at 2.22 Å (6 O)", "Bader_charge_e": -1.28, "electron's_potential_energy_over_the_mean_at_O_eV": -0.11}, "trapped_electrons": {"of_the_highest_filled_level": "In with 3 O has 27% (and gains 0.73 e), In with 5 O has 13% (and gains 0.39 e)", "closest_of_those_metals": "In–In at 2.96 Å, against 3.70 in the perfect film"}}, "search": "12 relaxations at neighbouring places, 31 NEBs and 34 saddles", "ionising": "It can give electrons to the conduction band. In r²SCAN the lowest such way found has its top 0.82 eV over the start. That is only an upper bound, and has no rate, since the band lies well over its true edge at this k-point. That way is lower than any hop that was found at this charge, so in r²SCAN it would probably ionise first.", "hops": [{"hop": "the vacancy moves", "saddles_on_the_way": 2, "film's_change": {"furthest_move": "O by 2.17 Å", "move_over_0.5_Å": "4 O and 2 Zn", "bonds_broken": "4 In–O and 1 Zn–O", "bonds_made": "2 In–O and 2 Zn–O"}, "saddle": {"its_unstable_mode_moves_most": "O", "moving_O's_metals": "In at 2.12 Å (4 O), In at 2.13 Å (5 O), In at 2.34 Å (6 O), In at 2.61 Å (5 O)", "atoms_within_3.5_Å_of_the_moving_O_xyz": "O 0.00 0.00 0.00; In -0.12 -1.55 -1.44; In 0.42 0.25 2.07; In -2.05 1.10 0.22; In 0.44 1.47 -2.11; O -1.50 0.90 2.27; O -0.87 2.70 -0.55; O -2.79 -0.80 -0.29; O 0.62 -1.89 2.65; O 1.94 1.63 2.24", "imaginary_wavenumber_cm⁻¹": 80}, "end": {"trapped_electrons": {"of_the_highest_filled_level": "In with 4 O has 24% (and gains 0.66 e), In with 4 O has 16% (and gains 0.46 e)", "closest_of_those_metals": "In–In at 2.96 Å, against 3.70 in the perfect film"}, "metals_about_the_emptied_site": "In3"}, "end_over_the_start_eV": {"r²SCAN": 0.21, "HSE06": 0.07, "DD-PBE0": 0.05, "HISS": 0.01, "HSE06, relaxed": 0.06}, "barrier_eV": {"r²SCAN": 1.04, "HSE06": 1.07, "DD-PBE0": 1.17, "HISS": 1.38, "HSE06, relaxed": 1.11}, "barrier's_range_across_methods": {"eV": 0.34, "percent_of_their_mean": 29}, "zero-point_change_eV": -0.04, "rates": {"100 °C": {"prefactor_THz": 38.0, "log10_of_the_rate_per_second": {"HSE06": -0.9, "DD-PBE0": -2.2, "HISS": -5.1}, "range_in_decades": 4.2}, "250 °C": {"prefactor_THz": 34.0, "log10_of_the_rate_per_second": {"HSE06": 3.2, "DD-PBE0": 2.3, "HISS": 0.2}, "range_in_decades": 3.0}, "400 °C": {"prefactor_THz": 33.0, "log10_of_the_rate_per_second": {"HSE06": 5.5, "DD-PBE0": 4.8, "HISS": 3.2}, "range_in_decades": 2.3}}, "notes": ["At the saddle, in r²SCAN and relaxed HSE06, the highest filled level lies over the conduction edge or within 0.3 eV of it, so in a larger cell the band may take its electrons."]}], "notes": ["The search went on past any minimum in which its electrons stayed on the same two metals, or in the same lone pair of a Sn, Sb or Ge, and counted that as its own site."]}], "note_on_the_runs": "A run of rough relaxations has up to four, with the time of all and the steps of the longest.", "run_times": ["rough r²SCAN relaxations of a search, in our DFT code, 6 runs (144 atoms): 346 to 1,383 s each on 4 vCPUs (AMD EPYC, Intel Xeon).", "rough r²SCAN bands, with their saddles and descents, in our DFT code, 53 runs (144 atoms): 173 to 4,011 s each on 4 vCPUs (AMD EPYC, Intel Xeon).", "r²SCAN saddle search and single point, in our DFT code, 4 runs (144 atoms): 198 to 440 s each on 8 vCPUs (AMD EPYC, Intel Xeon).", "single points in HSE06, DD-PBE0, HISS, with the search for lower states, in our DFT code, 7 runs (144 atoms): 518 to 1,947 s each on 16 vCPUs (AMD EPYC, Intel Xeon).", "HSE06 saddle search and single point, in our DFT code, 4 runs (144 atoms): 735 to 1,623 s each on 16 vCPUs (Intel Xeon).", "r²SCAN relaxation and single point, in our DFT code, 5 runs (144 atoms): 152 to 342 s each on 8 vCPUs (AMD EPYC, Intel Xeon).", "HSE06 relaxation and single point, in our DFT code, 4 runs (144 atoms): 401 to 972 s each on 16 vCPUs (AMD EPYC, Intel Xeon).", "the whole cell's rough r²SCAN force constants, by finite differences, in our DFT code, 4 runs (144 atoms): 125 to 145 s each on one H100.", "single points in HSE06, DD-PBE0, HISS, with the search for lower states, in our DFT code (144 atoms): 1,537 s on 32 vCPUs (Intel Xeon).", "the whole cell's rough r²SCAN force constants, by finite differences, in our DFT code, 2 runs (144 atoms): 2,400 to 5,513 s each on 16 vCPUs (AMD EPYC, Intel Xeon)."]}